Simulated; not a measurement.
{"formula": "Fr3TiTe3", "space_group": "C2/m", "property": "Bader charges", "method": {"name": "r²SCAN+rVV10, with Bader's analysis of the density", "program": "our DFT code", "known_error": "In our tests on over 100 crystals, our DFT code's and VASP's mean charges of an element differed by 0.01 e in the median, and by about 0.3 e at most, in perchlorates, where our DFT code's match a calculation with all the electrons."}, "notes": ["A Bader charge is not an oxidation state: in a salt it's usually smaller, and in an alloy it also counts how the atoms share the space.", "Our own script averages the atoms' charges, and gives any maximum of the density on a bond between two like atoms of a non-metal or metalloid to those atoms.", "The values leave out spin–orbit coupling.", "The remaining notes are on the crystal's structure and ground state.", "Nearly all the compounds of Fr from which the hull is built are copies of like elements' compounds, so a missing competing phase is likelier than usual.", "Without a U, the gap in r²SCAN+rVV10 of a compound with moments on an open d shell can be several times too narrow.", "r²SCAN+rVV10 can choose the wrong magnetic order, or give one to a crystal that really has none."], "values": {"mean_charges_e": {"Fr": 0.76, "Ti": 1.36, "Te": -1.21}, "mean_basin_volumes_Å3": {"Fr": 46.3, "Ti": 13.8, "Te": 57.0}}, "structure": {"cell": {"a": 9.83, "b": 14.213, "c": 9.767, "beta": 107.99}, "sites": [["Fr", "4g", 0, 0.1596, 0], ["Fr", "4h", 0, 0.3018, 0.5], ["Fr", "4i", 0.3875, 0, 0.134], ["Ti", "4i", 0.1337, 0, 0.6378], ["Te", "4i", 0.1424, 0, 0.3651], ["Te", "8j", 0.2307, 0.3499, 0.2234]], "relaxed_in": "r²SCAN+rVV10", "starting_structure": "a guess, made by putting other elements into another crystal's structure, with its cell estimated from like compounds, by learned potentials and a fit to DFT's volumes"}, "ground_state": {"method": "r²SCAN+rVV10", "program": "our DFT code", "energy_above_hull_meV_per_atom": 0, "magnetic_order": "antiferromagnetic"}, "run_times": {"this_property": ["Our DFT code, r²SCAN+rVV10 single point with Bader charges (14 atoms, 64 k-points, spin-polarised): 4.9 min on 16 vCPUs (Intel Xeon)."]}}